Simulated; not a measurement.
{"formula": "RhSi3P3", "space_group": "P2_1", "property": "effective masses", "method": {"name": "r²SCAN without spin–orbit coupling or phonons, as the bare bands' conductivity masses, averaged over each edge's carriers at 300 K", "program": "The DFT code and BoltzTraP2 26.3.1", "known_error": "We have no test on the edges of a gap that may lie between d levels, whose masses depend strongly on the functional."}, "notes": ["A carrier's mass is the harmonic mean over directions.", "The distance to the next band is the least at one k-point, among the states within 0.1 eV of the edge.", "Coordinates of k are in the reciprocal axes of the conventional cell.", "The remaining notes are on the crystal's structure and ground state.", "The gap in r²SCAN is typically 20 to 30% too narrow, by our tests."], "caution": "The crystal's structure or ground state is in some doubt; see the notes after the results.", "values": {"electron_mass_mₑ": 0.6, "electron_masses_by_direction_mₑ": {"along b": 0.3, "at 28° from the normal to the bc plane": 0.91, "at 3° from [10−1]": 1.8}, "electron_density_of_states_mass_mₑ": 1.9, "effective_density_of_conduction_states_at_300_K_per_cm3": 6.5e+19, "conduction_bottom_at": "near k = (0.4, 0.47, −0.03)", "distance_to_the_next_conduction_band_eV": 0.0, "hole_mass_mₑ": 0.76, "hole_masses_by_direction_mₑ": {"along b": 0.37, "at 12° from a": 1.3, "at 12° from the normal to the ab plane": 2.4}, "hole_density_of_states_mass_mₑ": 2.2, "effective_density_of_valence_states_at_300_K_per_cm3": 8.2e+19, "valence_top_at": "near k = (0.03, 0.47, 0.14)", "distance_to_the_next_valence_band_eV": 0.0}, "structure": {"cell": {"a": 6.065, "b": 5.865, "c": 13.061, "beta": 90.02}, "sites": [["Rh", "2a", 0.012, 0, 0.3795], ["Rh", "2a", 0.4849, 0.0705, 0.8796], ["Si", "2a", 0.0626, 0.531, 0.9299], ["Si", "2a", 0.0849, 0.3751, 0.4515], ["Si", "2a", 0.1604, 0.5019, 0.1821], ["Si", "2a", 0.3739, 0.9655, 0.715], ["Si", "2a", 0.3719, 0.9456, 0.4279], ["Si", "2a", 0.4683, 0.9487, 0.1727], ["P", "2a", 0.0305, 0.1123, 0.6747], ["P", "2a", 0.1133, 0.1436, 0.9267], ["P", "2a", 0.1304, 0.1136, 0.2111], ["P", "2a", 0.3589, 0.5785, 0.6814], ["P", "2a", 0.4034, 0.6869, 0.9476], ["P", "2a", 0.4386, 0.5535, 0.4301]], "relaxed_in": "r²SCAN", "starting_structure": "a guess, made by putting other elements into another crystal's structure, and relaxing or resizing it with learned potentials"}, "ground_state": {"method": "r²SCAN", "program": "dft", "energy_above_hull_meV_per_atom": 26, "magnetic_order": "none"}, "notes_on_the_results": {"notes": ["The remaining notes are on the crystal's structure and ground state.", "The crystal lies 26 meV per atom above another structure of this formula, one from our own calculations in space group Cm."]}, "run_times": {"this_property": ["r²SCAN single point with band energies, 6 runs (28 atoms, 24 k-points): from 18 s (bands at 39 k-points) to 65 s (bands at 320 k-points) on 16 vCPUs (AMD EPYC), summing to 5.0 min.", "r²SCAN single point with band energies (28 atoms, 24 k-points, bands at 2 k-points): 33 s on 4 vCPUs (AMD EPYC).", "BoltzTraP2, band interpolation and Boltzmann transport (28 atoms, 8 bands, 773 irreducible k-points): 23 s on 4 vCPUs (AMD EPYC).", "Together these used 83 vCPU-minutes."]}}